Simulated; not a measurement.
{"formula": "YCuSe2", "space_group": "C2/m", "property": "infrared spectrum", "method": {"name": "r²SCAN, from the harmonic vibrations at Γ and the Born charges", "program": "dft", "known_error": "In our tests of r²SCAN on 200 measured infrared and Raman lines of 41 crystals, half of the frequencies were within 1.6% and nine in ten within 7%, soft ones worst, but no intensity was compared with a measurement."}, "notes": ["By symmetry, the optical modes are 8Ag + 4Bg, seen in Raman spectra alone; and 3Au + 6Bu, seen in infrared spectra alone.", "Only a few kinds of bond are examined in naming a mode's motion, so it may also stretch others.", "The lines are at their harmonic, transverse frequencies. Stability away from Γ wasn't calculated. Intensities are areas, averaged over directions and for a mole of the formula as it's written. A relative one has the largest as 100, and is null where symmetry forbids the line. Brackets give the direction of the field that is absorbed. Only the main shares of the kinetic energy are given.", "The remaining notes are on the crystal's structure and ground state.", "r²SCAN puts Cu's and Ag's filled d levels too high, so such a compound's gap is typically 0.6 to 1.1 eV too narrow, and can close."], "values": {"infrared_active_lines": 9, "strongest_line_cm-1": 161, "its_intensity_km_per_mol": 293, "total_intensity_km_per_mol": 914, "highest_polar_longitudinal_frequency_cm-1": 236, "lines": [{"frequency_cm-1": 68, "symmetry": "Bg", "relative_intensity": null, "raman_active": true, "kinetic_energy": "Cu 48%, Se 37%"}, {"frequency_cm-1": 71, "symmetry": "Ag", "relative_intensity": null, "raman_active": true, "kinetic_energy": "Se 38%, Cu 32%, Y 30%"}, {"frequency_cm-1": 88, "symmetry": "Bg", "relative_intensity": null, "raman_active": true, "kinetic_energy": "Se 48%, Y 26%, Cu 26%"}, {"frequency_cm-1": 89, "symmetry": "Ag", "relative_intensity": null, "raman_active": true, "kinetic_energy": "Cu 68%, Se 30%"}, {"frequency_cm-1": 89, "symmetry": "Au (∥ b)", "relative_intensity": 0, "raman_active": false, "kinetic_energy": "Cu 55%, Se 32%"}, {"frequency_cm-1": 104, "symmetry": "Ag", "relative_intensity": null, "raman_active": true, "kinetic_energy": "Y 54%, Se 25%, Cu 22%"}, {"frequency_cm-1": 109, "symmetry": "Bu (⊥ b)", "relative_intensity": 9, "raman_active": false, "kinetic_energy": "Cu 60%, Y 28%"}, {"frequency_cm-1": 119, "symmetry": "Bu (⊥ b)", "relative_intensity": 4, "raman_active": false, "kinetic_energy": "Cu 59%, Se 37%"}, {"frequency_cm-1": 124, "symmetry": "Ag", "relative_intensity": null, "raman_active": true, "kinetic_energy": "Se 54%, Cu 35%"}, {"frequency_cm-1": 148, "symmetry": "Au (∥ b)", "relative_intensity": 61, "raman_active": false, "kinetic_energy": "Se 49%, Y 49%"}, {"frequency_cm-1": 151, "symmetry": "Bg", "relative_intensity": null, "raman_active": true, "kinetic_energy": "Y 54%, Se 44%"}, {"frequency_cm-1": 161, "symmetry": "Bu (⊥ b)", "relative_intensity": 100, "raman_active": false, "kinetic_energy": "Se 50%, Y 40%"}, {"frequency_cm-1": 163, "symmetry": "Ag", "relative_intensity": null, "raman_active": true, "kinetic_energy": "Se 73%, Cu 21%", "motion": "stretches Cu–Se"}, {"frequency_cm-1": 174, "symmetry": "Bu (⊥ b)", "relative_intensity": 9, "raman_active": false, "kinetic_energy": "Se 71%, Cu 26%", "motion": "stretches Cu–Se"}, {"frequency_cm-1": 178, "symmetry": "Ag", "relative_intensity": null, "raman_active": true, "kinetic_energy": "Se 68%, Y 24%"}, {"frequency_cm-1": 183, "symmetry": "Bg", "relative_intensity": null, "raman_active": true, "kinetic_energy": "Se 71%, Cu 24%", "motion": "stretches Cu–Se"}, {"frequency_cm-1": 183, "symmetry": "Au (∥ b)", "relative_intensity": 60, "raman_active": false, "kinetic_energy": "Se 69%, Cu 22%", "motion": "stretches Cu–Se"}, {"frequency_cm-1": 185, "symmetry": "Bu (⊥ b)", "relative_intensity": 9, "raman_active": false, "kinetic_energy": "Se 95%"}, {"frequency_cm-1": 199, "symmetry": "Ag", "relative_intensity": null, "raman_active": true, "kinetic_energy": "Se 47%, Y 42%"}, {"frequency_cm-1": 208, "symmetry": "Bu (⊥ b)", "relative_intensity": 60, "raman_active": false, "kinetic_energy": "Y 66%, Se 34%"}, {"frequency_cm-1": 209, "symmetry": "Ag", "relative_intensity": null, "raman_active": true, "kinetic_energy": "Se 64%, Y 33%"}]}, "structure": {"cell": {"a": 14.556, "b": 4.07, "c": 7.088, "beta": 117.98}, "sites": [["Y", "4i", 0.2496, 0, 0.255], ["Cu", "4i", 0.0642, 0, 0.4056], ["Se", "4i", 0.1267, 0, 0.7954], ["Se", "4i", 0.3805, 0, 0.7058]], "relaxed_in": "r²SCAN", "starting_structure": "a guess, made by putting other elements into another crystal's structure, and relaxing or resizing it with learned potentials"}, "ground_state": {"method": "r²SCAN", "program": "dft", "energy_above_hull_meV_per_atom": 3, "magnetic_order": "none"}, "notes_on_the_results": {"notes": ["The Born charges, as means over directions and each element's atoms, are 3.76 for Y, 0.81 for Cu and −2.28 for Se. A line's dipole needn't follow from the mean Born charges, since their principal values run from 2.89 to 4.22 for Y and from −2.93 to −1.44 for Se."]}, "run_times": {"this_property": ["r²SCAN DFPT Γ-point phonons, permittivity and Born charges with their ground state (8 atoms, 135 k-points, further k-points of its own for the field's response): 59 s on 16 vCPUs (AMD EPYC)."]}}